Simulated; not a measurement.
{"subject": "Segregation of O to the Σ3 (111)[1-10] symmetric tilt boundary of Rh (fcc)", "series": ["Guests at the Σ3 (111)[1-10] symmetric tilt boundary of Rh (fcc), in which the guest changes", "O at the grain boundaries of Rh (fcc), in which the boundary changes", "O at the Σ3 (111)[1-10] symmetric tilt boundary of fcc metals, in which the host changes"], "method": "Plane-wave PAW r²SCAN, at a cutoff of 540 eV, with no spin–orbit coupling, zero-point energy or entropy. The periodic cell has 144 sites and one guest for every 0.75 nm² of the boundary, 9.3 Å from its images. Its size is fixed, and its second boundary, whose atoms are held, is 13.2 Å away. The learned potential PET-MAD proposed forms at the boundary from 33 starts. r²SCAN relaxed 6 of those forms, mostly the likeliest to be lowest. The perfect crystal, in a cell of 108 sites, was searched likewise. The starts had the guest both on sites and in holes, and an atom that it replaces goes to the perfect crystal. A guest beside a vacancy wasn't tried, and a large one may lie lower there. Relaxations ran to 0.015 eV/Å, looser than the program's default, on 6 k-points with a Gaussian smearing of 0.25 eV. Each energy is a single point on 30 k-points, at a smearing of 0.15 eV, with a search for lower electronic states, extrapolated to no smearing. In those the program solves a few k-points and interpolates to the rest, which isn't its default, and the search's trials take a coarser mesh. The other cells' meshes are about as dense. The other methods are such single points on r²SCAN's lowest structures, scaled to their own volume of Rh: PBEsol (510 eV, lengths × 0.9943) and RPBE (510 eV, lengths × 1.0142). Neighbours are an element's atoms up to 1.25 times as far as its nearest. A segregation energy is a form's energy less that of the guest's lowest form in the perfect crystal, so a negative one means that the boundary binds it. Whether the guest would dissolve or precipitate isn't tested.", "known_errors": "In our tests on 14 cases in metals, twice the area moved the lowest segregation energy by 0.04 eV on average (6% of the mean size, and at most 0.20 eV), and the change in the work of separation by 0.05 eV on average (5% of the mean size, and at most 0.39 eV). Harder searches on other potentials found a form over 0.05 eV lower, in the bulk or at the boundary, in none of 40 random cases, and on the faces in 1 of 40.", "lab_check": "This sort missed its lab check, of segregation energies in metals. Differences between guests' enthalpies in one metal were off by 0.43 eV, or 139% of their measured size. The median of three of our higher-energy boundaries stood for a polycrystal. Ours is the lowest site's energy at 0 K, while a measurement is made hot, and averages over many sites.", "clean_boundary": {"method": "r²SCAN", "crystal": "fcc", "sigma": 3, "disorientation_deg": 60.0, "energy_J_m2": 0.133, "excess_volume_A": 0.0, "work_of_separation_J_m2": 4.39, "roomiest_hole_radius_A": 1.9, "roomiest_hole_radius_in_the_bulk_A": 1.9, "repeat_in_coincidence_cells": 1, "found_by": "A search of 3,485 trials on interatomic potentials, ranked by the learned PET-MAD, varied the grains' slide, the boundary's number of atoms and its repeat, at the crystal's composition. r²SCAN relaxed the lowest candidates, and this is the lowest of those that ended soundly, or the simplest that ties with it."}, "in_the_perfect_crystal": [{"form": "interstitial", "r²SCAN": {"nearest_site_of_the_clean_cell_A": 1.64, "guest_to_neighbours_A": {"Rh": [1.91, 1.91, 1.91, 1.91]}, "guest_Voronoi_volume_A3": 10.2, "largest_move_of_the_host_A": 0.26, "guest_Bader_charge_e": -0.87}}, {"form": "in place of Rh", "r²SCAN": {"site_without_the_guest": {"neighbours": "12 Rh at a mean 2.69 Å", "Voronoi_volume_A3": 13.7}, "guest_off_that_site_A": 1.05, "guest_to_neighbours_A": {"Rh": [1.97, 1.97, 1.97]}, "guest_Voronoi_volume_A3": 12.9, "largest_move_of_the_host_A": 0.07, "guest_Bader_charge_e": -0.8, "above_the_lowest_eV": 0.29}}], "at_the_boundary": [{"form": "interstitial, 1.6 Å from the plane", "such_places_per_nm2": 31.98, "r²SCAN": {"nearest_site_of_the_clean_cell_A": 1.63, "guest_to_neighbours_A": {"Rh": [1.91, 1.91, 1.91, 1.92]}, "guest_Voronoi_volume_A3": 10.3, "largest_move_of_the_host_A": 0.29, "guest_Bader_charge_e": -0.87, "segregation_energy_eV": -0.04}}, {"form": "interstitial, 3.8 Å from the plane", "such_places_per_nm2": 31.98, "r²SCAN": {"nearest_site_of_the_clean_cell_A": 1.59, "guest_to_neighbours_A": {"Rh": [1.91, 1.91, 1.91, 1.91]}, "guest_Voronoi_volume_A3": 10.2, "largest_move_of_the_host_A": 0.32, "guest_Bader_charge_e": -0.87, "segregation_energy_eV": -0.02}}, {"form": "interstitial, 2.8 Å from the plane", "such_places_per_nm2": 31.98, "r²SCAN": {"nearest_site_of_the_clean_cell_A": 1.63, "guest_to_neighbours_A": {"Rh": [1.91, 1.91, 1.91, 1.91]}, "guest_Voronoi_volume_A3": 10.2, "largest_move_of_the_host_A": 0.28, "guest_Bader_charge_e": -0.87, "segregation_energy_eV": 0.0}}, {"form": "in place of Rh, 1.9 Å from the plane", "such_places_per_nm2": 31.98, "r²SCAN": {"site_without_the_guest": {"neighbours": "12 Rh at a mean 2.69 Å", "Voronoi_volume_A3": 13.7}, "guest_off_that_site_A": 1.05, "guest_to_neighbours_A": {"Rh": [1.97, 1.97, 1.98]}, "guest_Voronoi_volume_A3": 12.9, "largest_move_of_the_host_A": 0.08, "guest_Bader_charge_e": -0.8, "segregation_energy_eV": 0.22}}, {"form": "interstitial, 0.6 Å from the plane", "such_places_per_nm2": 31.98, "r²SCAN": {"nearest_site_of_the_clean_cell_A": 1.62, "guest_to_neighbours_A": {"Rh": [1.91, 1.91, 1.91, 1.91]}, "guest_Voronoi_volume_A3": 10.0, "largest_move_of_the_host_A": 0.29, "guest_Bader_charge_e": -0.87, "segregation_energy_eV": 0.34}}, {"form": "interstitial, 1.0 Å from the plane", "such_places_per_nm2": 31.98, "r²SCAN": {"nearest_site_of_the_clean_cell_A": 1.83, "guest_to_neighbours_A": {"Rh": [2.01, 2.02, 2.02, 2.11, 2.11, 2.12]}, "guest_Voronoi_volume_A3": 8.8, "largest_move_of_the_host_A": 0.19, "guest_Bader_charge_e": -0.94, "segregation_energy_eV": 0.69}}], "lowest_form": {"segregation_energy_eV": {"r²SCAN": -0.04, "PBEsol": -0.04, "RPBE": -0.03}, "agreement": "In r²SCAN, PBEsol and RPBE the value is within 0.05 eV of zero."}, "cohesion": {"method": "The cell is parted at the weakest cut that was found for the clean boundary (others may be as weak) by 13 Å of vacuum, with a dipole correction, and relaxed. The change in the work of separation is the guest's energy on the faces less that in its lowest form at the boundary (Rice and Wang's measure), so a positive one strengthens it and a negative one embrittles it. This is ideal brittle parting, with no plasticity, and it matters only as far as the guest gathers there. r²SCAN relaxed 2 of the potential's forms on the faces.", "lab_check": "This sort passed its lab check, of the sign of a guest's effect on cohesion in metals. Most of those measurements are loose, and the size of the change is unchecked.", "doubts": ["Some of these results are doubtful; see the notes after them."], "with_the_guest_in_its_lowest_form_on_or_just_under_either_face": {"form": "added, 1.3 Å beyond the outermost plane of a face", "r²SCAN": {"guest_to_neighbours_A": {"Rh": [1.98, 1.98, 1.98]}, "largest_move_of_the_host_A": 0.09, "guest_Bader_charge_e": -0.79, "change_in_work_function_eV": 0.19, "segregation_energy_eV": -3.22}, "change_in_work_of_separation_eV_per_guest": {"r²SCAN": -3.19, "PBEsol": -3.53, "RPBE": -3.23}, "at_this_coverage": {"r²SCAN": {"J_m2": -0.68, "percent_of_the_clean_work": -15.5}}, "agreement": "The methods agree on the sign. In r²SCAN, PBEsol and RPBE it lowers the work of separation of the boundary. They span 0.34 eV, or 10% of the largest."}, "with_the_guest_left_where_that_cut_finds_it": "the same form", "notes_on_the_results": {"doubts": ["In r²SCAN, on the faces, the cell without the guest is magnetic, which may be an artefact."]}}, "structure": {"about": "The lowest form at the boundary, relaxed in r²SCAN, in Å, from the guest outwards. The boundary is normal to z.", "cell": [[8.062, 4.655, 0.0], [-8.062, 4.655, 0.0], [0.0, 0.0, 26.337]], "atoms": "O 0.00 0.00 0.00; Rh -1.55 0.90 -0.66; Rh 0.00 -1.79 -0.66; Rh 1.55 0.90 -0.66; Rh 0.00 0.00 1.92; Rh -2.68 -1.55 -0.57; Rh 0.00 3.10 -0.57; Rh 2.68 -1.55 -0.57; Rh 1.35 2.33 1.65; Rh 2.69 0.00 1.65; Rh -2.69 0.00 1.65; Rh -1.34 -2.33 1.65; Rh 1.34 -2.33 1.65; Rh -1.35 2.33 1.65; Rh -1.34 -0.77 -2.79; Rh 0.00 1.55 -2.79; Rh 1.35 -0.77 -2.79; Rh -4.08 0.79 -0.58; Rh 4.08 0.79 -0.58; Rh -1.37 0.79 3.91; Rh 0.00 -1.58 3.91; Rh 1.38 0.79 3.91; Rh -2.72 1.57 -2.82; Rh 0.00 -3.14 -2.82; Rh 2.73 1.57 -2.82; Rh 0.00 4.65 1.64; Rh 4.02 -2.32 1.64; Rh -4.03 -2.32 1.64; Rh -2.68 -1.55 3.85; Rh 0.00 3.10 3.85; Rh 2.69 -1.55 3.85; Rh -4.02 -0.77 -2.78; Rh -2.67 -3.10 -2.78; Rh -1.34 3.87 -2.78; Rh 2.68 -3.10 -2.78; Rh 1.35 3.87 -2.78; Rh 4.02 -0.77 -2.78; Rh 0.00 0.00 -4.97; Rh -5.34 -1.52 -0.58; Rh 5.34 -1.52 -0.58; Rh -5.38 0.00 1.64; Rh 5.38 0.00 1.64; Rh -4.03 0.78 3.85; Rh 4.04 0.78 3.85; Rh -2.69 0.00 -4.98; Rh -1.34 -2.33 -4.98; Rh -1.35 2.33 -4.98; Rh 1.34 -2.33 -4.98; Rh 1.35 2.33 -4.98; Rh 2.69 0.01 -4.98; Rh -1.35 -0.78 6.05; Rh 0.00 1.56 6.05; Rh 1.35 -0.78 6.05; Rh -6.70 0.73 -0.58; Rh 6.71 0.73 -0.58; Rh -5.37 -1.55 3.85; Rh 5.38 -1.55 3.85; Rh -2.70 1.56 6.05; Rh 0.00 -3.12 6.05; Rh 2.70 1.56 6.05; Rh -4.02 -2.32 -4.99; Rh 0.00 4.64 -4.99; Rh 4.02 -2.32 -4.99; Rh -4.03 -0.77 6.04; Rh -2.69 -3.10 6.04; Rh 4.03 -0.77 6.04; Rh -5.37 0.00 -4.97; Rh 5.38 0.00 -4.97; Rh -1.34 0.78 -7.17; Rh 0.00 -1.55 -7.17; Rh 1.35 0.78 -7.17; Rh -6.71 0.77 3.85; Rh 6.72 0.77 3.85; Rh -2.68 -1.55 -7.17; Rh 0.00 3.10 -7.17; Rh 2.69 -1.55 -7.17; Rh -5.37 1.55 6.04; Rh 0.00 0.00 8.24; Rh -4.03 0.78 -7.17; Rh -1.34 -3.88 -7.17; Rh -2.68 3.11 -7.17; Rh 4.04 0.78 -7.17; Rh -2.69 0.00 8.23; Rh -1.34 -2.33 8.23; Rh -1.34 2.33 8.23; Rh 1.35 -2.33 8.23; Rh 1.35 2.33 8.23; Rh 2.69 0.00 8.23; Rh -6.72 -0.77 6.04; Rh 6.72 -0.77 6.04; Rh -5.37 -1.55 -7.17; Rh -4.02 -2.32 8.24; Rh 0.00 4.65 8.24; Rh 4.03 -2.32 8.24; Rh -1.34 -0.77 -9.35; Rh 0.01 1.55 -9.35; Rh 1.35 -0.77 -9.35; Rh -5.37 0.00 8.23; Rh 5.38 0.00 8.23; Rh -2.68 1.55 -9.35; Rh 0.01 -3.10 -9.35; Rh -6.71 0.78 -7.17; Rh 2.69 1.56 -9.35; Rh -4.03 -0.77 -9.35; Rh -2.68 -3.10 -9.35; Rh -1.34 3.88 -9.35; Rh 4.04 -0.77 -9.35; Rh -1.34 0.78 10.42; Rh 0.00 -1.55 10.42; Rh 1.35 0.78 10.42; Rh -2.68 -1.55 10.42; Rh 0.00 3.10 10.42; Rh 2.69 -1.55 10.42; Rh -5.37 1.55 -9.35; Rh -4.03 0.78 10.42; Rh -1.34 -3.88 10.42; Rh 4.04 0.78 10.42; Rh -6.71 -0.77 -9.35; Rh 0.01 0.00 -11.54; Rh -5.37 -1.55 10.42; Rh 5.38 -1.55 10.42; Rh -1.34 -2.32 -11.54; Rh -2.68 0.00 -11.54; Rh 1.35 -2.32 -11.54; Rh -1.34 2.33 -11.54; Rh 1.35 2.33 -11.54; Rh 2.69 0.00 -11.54; Rh -6.71 0.78 10.42; Rh -4.02 -2.32 -11.54; Rh 4.04 -2.32 -11.54; Rh -1.34 -0.77 12.60; Rh 0.00 1.55 12.60; Rh 1.35 -0.77 12.60; Rh -5.37 0.00 -11.54; Rh 5.38 0.00 -11.54; Rh 0.00 -3.10 12.60; Rh -2.68 1.55 12.60; Rh 2.69 1.55 12.60; Rh -4.03 -0.77 12.60; Rh -2.68 -3.10 12.60; Rh -1.34 3.88 12.60; Rh 2.69 -3.10 12.60; Rh 4.04 -0.77 12.60; Rh -8.06 0.00 -11.54; Rh -6.71 -0.77 12.60"}, "run_times": ["relaxations with the learned potential PET-MAD, which propose the guest's sites, 3 runs (108 to 144 atoms): 64 to 207 s each on 16 vCPUs (AMD EPYC).", "r²SCAN relaxation, 4 runs (108 to 109 atoms): 141 to 276 s each on 8 vCPUs (AMD EPYC).", "r²SCAN single point, with a search for lower electronic states, in the DFT code, 2 runs (108 to 109 atoms): 40 to 45 s each on one H100.", "r²SCAN single point, with a search for lower electronic states, in the DFT code, 10 runs (108 to 145 atoms): 40 to 224 s each on one H200.", "PBEsol stresses of the perfect crystal, for its lattice, in the DFT code (1 atoms): 6 s on 16 vCPUs (AMD EPYC).", "PBEsol single point, with a search for lower electronic states, in the DFT code, 6 runs (108 to 145 atoms): 24 to 63 s each on one H200.", "RPBE stresses of the perfect crystal, for its lattice, in the DFT code (1 atoms): 5 s on 16 vCPUs (AMD EPYC).", "RPBE single point, with a search for lower electronic states, in the DFT code, 5 runs (109 to 145 atoms): 27 to 70 s each on one H200.", "RPBE single point, with a search for lower electronic states, in the DFT code (108 atoms): 22 s on one H100.", "r²SCAN relaxation, 8 runs (144 to 145 atoms): 265 to 412 s each on 16 vCPUs (AMD EPYC, Intel Xeon).", "r²SCAN single point, with a search for lower electronic states, in the DFT code (144 atoms): 1,643 s on 16 vCPUs (AMD EPYC).", "r²SCAN relaxation, 4 runs (144 to 145 atoms): 42 to 54 s each on one H200."]}